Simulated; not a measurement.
{"series": "Crystals of O and Zr", "what_changes": "the composition, and with it the structure", "about": "These values are gathered from the members' own records, and the series may have further members that aren't given here. A pair of members is compared in the methods that have both. The methods disagree on it if two put it in opposite orders, each by more than any stated margin, and it's otherwise too close to tell if one is within that margin. Signs are counted likewise. A percentage is null where the mean size is within the margin. Agreement between methods doesn't show that they're right.", "quantities": [{"quantity": "the static energy of formation from the elements, in eV an atom", "methods_and_checks": ["Plane-wave PAW DFT, with no Hubbard U or spin–orbit coupling. rev-vdW-DF2 made the structures, and the other functionals are single points on those. Each energy had a search for lower electronic states, and is extrapolated to no smearing. optB88-vdW is close kin to rev-vdW-DF2, so their agreement shows little, and RPBE has no dispersion, which leaves layered and molecular crystals strained or unbound. O is counted from the free molecule. This sort of solid hasn't been checked against measurements here."], "members": [{"member": "ZrO2 in P2_1/c (14)", "rev-vdW-DF2": -3.62, "r²SCAN+rVV10": -3.811, "optB88-vdW": -3.726, "RPBE": -3.217}, {"member": "Zr3O in R-3c (167)", "rev-vdW-DF2": -1.491, "r²SCAN+rVV10": -1.569, "optB88-vdW": -1.515, "RPBE": -1.289}], "agreement": {"margin": 0.01, "all methods": {"on_each_member's_sign": {"agree": 2, "disagree": 0}, "on_each_pair's_order": {"agree": 1, "disagree": 0}}, "r²SCAN+rVV10 against rev-vdW-DF2": {"on_each_member's_sign": {"agree": 2, "disagree": 0}, "on_each_pair's_order": {"agree": 1, "disagree": 0}, "mean_difference": -0.134, "mean_absolute_difference_as_percent_of_the_mean_size": 5.3, "mean_absolute_difference_in_changes_between_members_as_percent_of_their_mean_size": 5.3}, "optB88-vdW against rev-vdW-DF2": {"on_each_member's_sign": {"agree": 2, "disagree": 0}, "on_each_pair's_order": {"agree": 1, "disagree": 0}, "mean_difference": -0.065, "mean_absolute_difference_as_percent_of_the_mean_size": 2.5, "mean_absolute_difference_in_changes_between_members_as_percent_of_their_mean_size": 3.9}, "RPBE against rev-vdW-DF2": {"on_each_member's_sign": {"agree": 2, "disagree": 0}, "on_each_pair's_order": {"agree": 1, "disagree": 0}, "mean_difference": 0.303, "mean_absolute_difference_as_percent_of_the_mean_size": 11.8, "mean_absolute_difference_in_changes_between_members_as_percent_of_their_mean_size": 9.4}}}]}